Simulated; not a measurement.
{"property": "energy of slip along a plane", "host": "RhAl", "host_structure": "B2", "slip": "slip by 1/2[1 -1 1] on (1 1 0)", "series": ["The slip by 1/2[1 -1 1] on (1 1 0) in B2 crystals", "Slip in B2 RhAl"], "definition": "It's the generalised stacking-fault energy: the excess over the perfect crystal, for each unit of area, as the crystal above a plane slips on that below. Its highest value is the unstable fault energy, and isn't a dislocation's Peierls barrier. On the straight path the atoms and the cell relax only along the normal. No atom relaxes along the vector, and the plane keeps its smallest cell, so a lower route may exist.", "method": "r²SCAN, with plane waves and PAW, in a leaning periodic cell of 20 atoms with no vacuum, and one slip plane in its 21 Å. The learned potential PET-MAD mapped 99 shifts, up to 0.9 Å to either side of the straight path. It found no route over 4% lower, and r²SCAN's top fell by under 2% when it was shaken and freed sideways. The plane waves faded out smoothly about a cutoff of 450 eV, with Gaussian smearing of 0.2 eV, and energies are taken to zero width. It was relaxed on 11×8×2 (generalised) k-points, and its energy is on 19×13×2 (generalised). The DFT code's search for lower electronic states ran on each final structure, and included magnetic ones. PBEsol, RPBE and LDA repeated the highest points and the end as single points on r²SCAN's structures, at 360, 360 and 360 eV. The structures were scaled by 0.998 for PBEsol, 1.014 for RPBE and 0.990 for LDA, which brings the pure host to that functional's own volume. There is no spin–orbit coupling, and no vibration or temperature. Neighbours are listed out to 3.15 Å, or to 1.22 times the nearest one's distance if that is more.", "known_errors": "The energy of slip hasn't been checked against measurements. Cells half as long again moved six curves' tops by 0.3% on average. A search on a wider grid, with about four times the points, found no lower unbroken path for any of 20 curves drawn at random.", "geometry_r2SCAN": {"vector_in_the_printed_cells_ang": [-1.489, -2.106, 0.0], "its_length_ang": 2.58, "gap_between_the_atomic_planes_ang": 2.106}, "straight_path": {"highest_energy_mJ_per_m2": {"r2SCAN": 1314, "PBEsol": 1274, "RPBE": 1131, "LDA": 1322}, "agreement": "The methods agree on the sign. They span 191, or 15% of their mean size.", "its_share_of_the_vector": 1.0, "remark": "The energy rises to the end, so no barrier holds the fault there.", "steepest_slope_r2SCAN_GPa": 12.98, "curve_r2SCAN": {"share_of_the_vector": [0.1, 0.2, 0.3, 0.4, 0.5, 0.6, 0.7, 0.8, 0.9, 1.0], "energy_mJ_per_m2": [158, 478, 762, 973, 1107, 1187, 1241, 1280, 1306, 1314], "restoring_stress_GPa": [10.78, 12.51, 9.9, 6.81, 4.08, 2.45, 1.68, 1.21, 0.65, 0.0], "expansion_along_the_normal_ang": [0.03, 0.1, 0.17, 0.22, 0.26, 0.28, 0.29, 0.3, 0.3, 0.31], "shortest_distance_across_the_plane_ang": ["Rh–Al 2.53", "Rh–Al 2.54", "Al–Rh 2.58", "Al–Rh 2.64", "Al–Al 2.65", "Al–Al 2.64", "Al–Al 2.65", "Al–Al 2.68", "Al–Al 2.73", "Al–Al 2.81"]}, "at_the_highest_point_r2SCAN": {"on_the_coarser_mesh_mJ_per_m2": 1326, "nearest_inequivalent_atoms": [{"element": "Al", "height_ang": -3.31, "neighbours_ang": "2 Rh at 2.510, 4 Rh at 2.581, 2 Rh at 2.623, 2 Al at 2.964, 2 Al at 2.979, 2 Al at 3.004", "bader_charge_e": 2.16}, {"element": "Rh", "height_ang": -1.29, "neighbours_ang": "2 Al at 2.510, 4 Al at 2.580, 2 Rh at 2.916, 4 Rh at 2.978", "bader_charge_e": -1.98}, {"element": "Al", "height_ang": 1.16, "neighbours_ang": "4 Rh at 2.580, 2 Rh at 2.630, 2 Al at 2.806, 2 Al at 2.964, 2 Al at 2.979", "bader_charge_e": 1.76}, {"element": "Rh", "height_ang": 1.22, "neighbours_ang": "2 Al at 2.510, 4 Al at 2.580, 2 Rh at 2.916, 4 Rh at 2.978", "bader_charge_e": -1.98}, {"element": "Al", "height_ang": 3.24, "neighbours_ang": "2 Rh at 2.510, 4 Rh at 2.581, 2 Rh at 2.623, 2 Al at 2.964, 2 Al at 2.979, 2 Al at 3.004", "bader_charge_e": 2.16}, {"element": "Rh", "height_ang": 3.32, "neighbours_ang": "2 Al at 2.541, 4 Al at 2.581, 2 Al at 2.630, 2 Rh at 2.958, 4 Rh at 2.978", "bader_charge_e": -2.05}], "cell_ang": [[2.979, 0.0, 0.0], [0.0, 4.213, 0.0], [-1.489, -2.106, 21.37]], "atoms_ang": ["Rh 0.000 2.106 0.897", "Al 1.489 0.000 0.900", "Rh 0.000 0.000 2.996", "Al 1.489 2.106 3.013", "Rh 0.000 2.106 5.098", "Al 1.489 0.000 5.116", "Rh 0.000 0.000 7.175", "Al 1.489 2.106 7.257", "Rh 0.000 2.106 9.278", "Al 1.489 0.000 9.343", "Rh 1.489 2.106 11.785", "Al 0.000 0.000 11.720", "Rh 1.489 0.000 13.888", "Al 0.000 2.106 13.805", "Rh 1.489 2.106 15.965", "Al 0.000 0.000 15.947", "Rh 1.489 0.000 18.067", "Al 0.000 2.106 18.050", "Rh 1.489 2.106 20.165", "Al 0.000 0.000 20.163"]}}, "energy_at_the_straight_path's_end_mJ_per_m2": {"r2SCAN": 1314, "PBEsol": 1274, "RPBE": 1131, "LDA": 1322}, "perfect_crystal_r2SCAN": {"space_group": "Pm-3m (221)", "unstrained_cell_to_which_the_indices_refer": {"a_ang": 2.979, "b_ang": 2.979, "c_ang": 2.979, "alpha": 90.0, "beta": 90.0, "gamma": 90.0}, "bulk_modulus_at_fixed_shape_and_sites_GPa": 213, "atoms": [{"element": "Rh", "neighbours_ang": "8 Al at 2.580, 6 Rh at 2.979", "bader_charge_e": -2.14}, {"element": "Al", "neighbours_ang": "8 Rh at 2.580, 6 Al at 2.979", "bader_charge_e": 2.15}]}, "run_times": ["r²SCAN relaxation of the perfect crystal, in the DFT code (2 atoms): 13 s on 8 vCPUs (AMD EPYC).", "a search of paths of slip on the learned potential PET-MAD (12 atoms): 23 s on 16 vCPUs (AMD EPYC).", "r²SCAN single points of the perfect crystal, in the DFT code (20 atoms): 61 s on 8 vCPUs (AMD EPYC).", "r²SCAN relaxations and single points along a slip, in the DFT code, 2 runs (20 atoms): 148 to 1,047 s each on 16 vCPUs (AMD EPYC).", "PBEsol search for the perfect crystal's volume, in the DFT code (2 atoms): 5 s on 8 vCPUs (AMD EPYC).", "PBEsol single points on r²SCAN's structures, in the DFT code (20 atoms): 87 s on 16 vCPUs (AMD EPYC).", "RPBE search for the perfect crystal's volume, in the DFT code (2 atoms): 7 s on 8 vCPUs (AMD EPYC).", "RPBE single points on r²SCAN's structures, in the DFT code (20 atoms): 78 s on 16 vCPUs (AMD EPYC).", "LDA search for the perfect crystal's volume, in the DFT code (2 atoms): 5 s on 8 vCPUs (AMD EPYC).", "LDA single points on r²SCAN's structures, in the DFT code (20 atoms): 72 s on 16 vCPUs (AMD EPYC)."]}